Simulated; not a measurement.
{"series": "Ti clusters on monolayer h-BN", "what_changes": "the number of atoms", "about": "These values are gathered from the members' own records, and the series may have further members that aren't given here. A pair of members is compared in the methods that have both. The methods disagree on it if two put it in opposite orders, each by more than any stated margin, and it's otherwise too close to tell if one is within that margin. Signs are counted likewise. A percentage is null where the mean size is within the margin. Agreement between methods doesn't show that they're right.", "quantities": [{"quantity": "heaped less flat, for the whole cluster (positive if flat is lower), in eV", "methods_and_checks": ["Slab DFT in our DFT code, on the lowest flat and heaped clusters that a search with learned potentials and DFT found. Each semilocal method relaxed those, and any hybrid's or VASP's values are single points. A positive binding is a gain. One that breaks or much stretches a bond of the slab counts as reacted, and is used only where no other was found, or where most clusters react. A cluster is heaped if an atom sits on top of others, or stands over 1.2 Å above one and clearly further from the slab, so an upright one counts. Any other is called flat, and can be tilted, puckered or even three-dimensional. Either may be a saddle. This method missed our own marks against measurements. In r²SCAN+rVV10, dimers' binding on metals had a median error of 47% (0.09 eV; always guessing the measured median gives 34%), too strong in 6 of 14, with the right sign in 10 of 11 changes over 0.1 eV. Lone atoms' binding, nearly all on metals, had a median error of 26% (0.53 eV; always guessing the measured median gives 15%), too strong in 21 of 26, with the right sign in 48 of 62 changes over 0.1 eV. Whether the flat cluster of six is the lower gave the observed wetting in 50 of 59 pairs, and wrongly said 'wets' in 9 and 'does not wet' in 0, while guessing that metals alone are wetted gets 50. No nitride, silica or passivated face was among these. The search can miss a form's lowest cluster, and the slab, its mesh or a sheet's cell can be too small. A search of twice the effort from another seed, on 25 random pairs whose surface mostly stays intact, ended over 0.1 eV lower for 8 of 129 structures and as much higher for 1 (by at most 1.2 eV, or 11% of that one's binding against free atoms). It found 6 forms that the first hadn't, and missed 3. With a denser mesh (and a metal one layer thicker) or a wider sheet, the binding per atom of 12 clusters of four against free atoms moved by at most 0.09 eV (2%). Heaped less flat moved by at most 0.11 eV (10% of its mean size), but for one case whose new search missed the lowest heap, by 2.0 eV."], "members": [{"member": "2 atoms", "r²SCAN+rVV10": 0.47, "PBEsol": 1.17, "rev-vdW-DF2": 1.03, "HSE06+D3(BJ)": 0.24}, {"member": "3 atoms", "r²SCAN+rVV10": 1.25, "PBEsol": 1.6}, {"member": "4 atoms", "r²SCAN+rVV10": 0.23, "PBEsol": 0.29, "rev-vdW-DF2": 0.23, "HSE06+D3(BJ)": 0.29}, {"member": "5 atoms", "r²SCAN+rVV10": -0.45, "PBEsol": 0.1, "rev-vdW-DF2": 0.0}, {"member": "6 atoms", "note": "Its own record lists doubts.", "r²SCAN+rVV10": -0.64, "PBEsol": -0.78, "rev-vdW-DF2": -0.75, "HSE06+D3(BJ)": -0.6}], "agreement": {"margin": 0.05, "all methods": {"on_each_member's_sign": {"agree": 4, "disagree": 1}, "on_each_pair's_order": {"agree": 9, "disagree": 0, "too_close_to_tell": 1}}, "PBEsol against r²SCAN+rVV10": {"on_each_member's_sign": {"agree": 4, "disagree": 1}, "on_each_pair's_order": {"agree": 10, "disagree": 0}, "mean_difference": 0.304, "mean_absolute_difference_as_percent_of_the_mean_size": 59.2, "mean_absolute_difference_in_changes_between_members_as_percent_of_their_mean_size": 46.2}, "rev-vdW-DF2 against r²SCAN+rVV10": {"on_each_member's_sign": {"agree": 3, "disagree": 0, "too_close_to_tell": 1}, "on_each_pair's_order": {"agree": 6, "disagree": 0}, "mean_difference": 0.225, "mean_absolute_difference_as_percent_of_the_mean_size": 62.6, "mean_absolute_difference_in_changes_between_members_as_percent_of_their_mean_size": 61.3}, "HSE06+D3(BJ) against r²SCAN+rVV10": {"on_each_member's_sign": {"agree": 3, "disagree": 0}, "on_each_pair's_order": {"agree": 2, "disagree": 0, "too_close_to_tell": 1}, "mean_difference": -0.0433, "mean_absolute_difference_as_percent_of_the_mean_size": 24.6, "mean_absolute_difference_in_changes_between_members_as_percent_of_their_mean_size": 26.1}}}, {"quantity": "binding of the last atom, against a lone adatom, in eV", "methods_and_checks": ["Slab DFT in our DFT code, on the lowest flat and heaped clusters that a search with learned potentials and DFT found. Each semilocal method relaxed those, and any hybrid's or VASP's values are single points. A positive binding is a gain. One that breaks or much stretches a bond of the slab counts as reacted, and is used only where no other was found, or where most clusters react. A cluster is heaped if an atom sits on top of others, or stands over 1.2 Å above one and clearly further from the slab, so an upright one counts. Any other is called flat, and can be tilted, puckered or even three-dimensional. Either may be a saddle. This method missed our own marks against measurements. In r²SCAN+rVV10, dimers' binding on metals had a median error of 47% (0.09 eV; always guessing the measured median gives 34%), too strong in 6 of 14, with the right sign in 10 of 11 changes over 0.1 eV. Lone atoms' binding, nearly all on metals, had a median error of 26% (0.53 eV; always guessing the measured median gives 15%), too strong in 21 of 26, with the right sign in 48 of 62 changes over 0.1 eV. Whether the flat cluster of six is the lower gave the observed wetting in 50 of 59 pairs, and wrongly said 'wets' in 9 and 'does not wet' in 0, while guessing that metals alone are wetted gets 50. No nitride, silica or passivated face was among these. The search can miss a form's lowest cluster, and the slab, its mesh or a sheet's cell can be too small. A search of twice the effort from another seed, on 25 random pairs whose surface mostly stays intact, ended over 0.1 eV lower for 8 of 129 structures and as much higher for 1 (by at most 1.2 eV, or 11% of that one's binding against free atoms). It found 6 forms that the first hadn't, and missed 3. With a denser mesh (and a metal one layer thicker) or a wider sheet, the binding per atom of 12 clusters of four against free atoms moved by at most 0.09 eV (2%). Heaped less flat moved by at most 0.11 eV (10% of its mean size), but for one case whose new search missed the lowest heap, by 2.0 eV."], "members": [{"member": "2 atoms", "r²SCAN+rVV10": 1.21, "PBEsol": 2.43, "rev-vdW-DF2": 2.36, "HSE06+D3(BJ)": 0.99}, {"member": "3 atoms", "r²SCAN+rVV10": 2.85, "PBEsol": 3.89, "rev-vdW-DF2": 3.45}, {"member": "4 atoms", "r²SCAN+rVV10": 2.18, "PBEsol": 2.82, "rev-vdW-DF2": 2.62}, {"member": "5 atoms", "r²SCAN+rVV10": 2.5, "PBEsol": 3.17, "rev-vdW-DF2": 2.9}, {"member": "6 atoms", "note": "Its own record lists doubts.", "r²SCAN+rVV10": 2.37, "PBEsol": 3.43, "rev-vdW-DF2": 3.22}], "agreement": {"margin": 0.05, "all methods": {"on_each_member's_sign": {"agree": 5, "disagree": 0}, "on_each_pair's_order": {"agree": 9, "disagree": 1}}, "PBEsol against r²SCAN+rVV10": {"on_each_member's_sign": {"agree": 5, "disagree": 0}, "on_each_pair's_order": {"agree": 9, "disagree": 1}, "mean_difference": 0.926, "mean_absolute_difference_as_percent_of_the_mean_size": 41.7, "mean_absolute_difference_in_changes_between_members_as_percent_of_their_mean_size": 43.1}, "rev-vdW-DF2 against r²SCAN+rVV10": {"on_each_member's_sign": {"agree": 5, "disagree": 0}, "on_each_pair's_order": {"agree": 9, "disagree": 1}, "mean_difference": 0.688, "mean_absolute_difference_as_percent_of_the_mean_size": 31.0, "mean_absolute_difference_in_changes_between_members_as_percent_of_their_mean_size": 53.1}}}, {"quantity": "energy per atom over the bulk metal, in eV", "methods_and_checks": ["Slab DFT in our DFT code, on the lowest flat and heaped clusters that a search with learned potentials and DFT found. Each semilocal method relaxed those, and any hybrid's or VASP's values are single points. A positive binding is a gain. One that breaks or much stretches a bond of the slab counts as reacted, and is used only where no other was found, or where most clusters react. A cluster is heaped if an atom sits on top of others, or stands over 1.2 Å above one and clearly further from the slab, so an upright one counts. Any other is called flat, and can be tilted, puckered or even three-dimensional. Either may be a saddle. This method missed our own marks against measurements. In r²SCAN+rVV10, dimers' binding on metals had a median error of 47% (0.09 eV; always guessing the measured median gives 34%), too strong in 6 of 14, with the right sign in 10 of 11 changes over 0.1 eV. Lone atoms' binding, nearly all on metals, had a median error of 26% (0.53 eV; always guessing the measured median gives 15%), too strong in 21 of 26, with the right sign in 48 of 62 changes over 0.1 eV. Whether the flat cluster of six is the lower gave the observed wetting in 50 of 59 pairs, and wrongly said 'wets' in 9 and 'does not wet' in 0, while guessing that metals alone are wetted gets 50. No nitride, silica or passivated face was among these. The search can miss a form's lowest cluster, and the slab, its mesh or a sheet's cell can be too small. A search of twice the effort from another seed, on 25 random pairs whose surface mostly stays intact, ended over 0.1 eV lower for 8 of 129 structures and as much higher for 1 (by at most 1.2 eV, or 11% of that one's binding against free atoms). It found 6 forms that the first hadn't, and missed 3. With a denser mesh (and a metal one layer thicker) or a wider sheet, the binding per atom of 12 clusters of four against free atoms moved by at most 0.09 eV (2%). Heaped less flat moved by at most 0.11 eV (10% of its mean size), but for one case whose new search missed the lowest heap, by 2.0 eV."], "members": [{"member": "2 atoms", "r²SCAN+rVV10": 3.44, "PBEsol": 3.48, "rev-vdW-DF2": 3.28}, {"member": "3 atoms", "r²SCAN+rVV10": 2.69, "PBEsol": 2.59, "rev-vdW-DF2": 2.52}, {"member": "4 atoms", "r²SCAN+rVV10": 2.49, "PBEsol": 2.41, "rev-vdW-DF2": 2.35}, {"member": "5 atoms", "r²SCAN+rVV10": 2.3, "PBEsol": 2.24, "rev-vdW-DF2": 2.19}, {"member": "6 atoms", "note": "Its own record lists doubts.", "r²SCAN+rVV10": 2.19, "PBEsol": 2.08, "rev-vdW-DF2": 2.03}], "agreement": {"margin": 0.04, "all methods": {"on_each_member's_sign": {"agree": 5, "disagree": 0}, "on_each_pair's_order": {"agree": 10, "disagree": 0}}, "PBEsol against r²SCAN+rVV10": {"on_each_member's_sign": {"agree": 5, "disagree": 0}, "on_each_pair's_order": {"agree": 10, "disagree": 0}, "mean_difference": -0.062, "mean_absolute_difference_as_percent_of_the_mean_size": 3.0, "mean_absolute_difference_in_changes_between_members_as_percent_of_their_mean_size": 11.8}, "rev-vdW-DF2 against r²SCAN+rVV10": {"on_each_member's_sign": {"agree": 5, "disagree": 0}, "on_each_pair's_order": {"agree": 10, "disagree": 0}, "mean_difference": -0.148, "mean_absolute_difference_as_percent_of_the_mean_size": 5.6, "mean_absolute_difference_in_changes_between_members_as_percent_of_their_mean_size": 4.8}}}]}